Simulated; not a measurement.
{"series": "Wet etching by F⁻, with 3 further water molecules: Ge–SiH₃, with H or F on the centre", "what_changes": "the number of F groups on the centre", "about": "These values are gathered from the members' own records, and the series may have further members that aren't given here. A pair of members is compared in the methods that have both. The methods disagree on it if two put it in opposite orders, each by more than any stated margin, and it's otherwise too close to tell if one is within that margin. Signs are counted likewise. A percentage is null where the mean size is within the margin. Agreement between methods doesn't show that they're right.", "quantities": [{"quantity": "the free-energy barrier at 25 °C, in kJ/mol, as the largest rise from the separate reactants, their complex or an intermediate", "methods_and_checks": ["Each cluster is a free molecule, whose name gives the bond that breaks after a dash, or as atoms 1 and 2 of its SMILES, and one step's rate isn't a film's etch rate. The functionals' values are def2-TZVPD single points by PySCF 2.15.1, in SMD water unless another continuum is named, on B3LYP-D4's structures, which a learned potential proposed, and with B3LYP-D4's vibrations. Any CCSD(T) is Psi4 1.11's DLPNO, with MP2's correction to the basis limit and ωB97M-V's solvation. The separate reactants are the cluster alone, and the etchant with its waters, each at 1 mol/L but for water, which is pure. Every method's barrier is along the path whose top is the lowest found by ωB97M-V, though it may start from a minimum beside that path, and every method's highest free energy is on that same path, which needn't be the lowest by the other methods. These calculations missed their check against measurements. ωB97M-V's barriers are 13 kJ/mol (17%) off on average for molecules in water, and order 49 of 53 clearly different pairs rightly, but its differences are about as far off as the measured ones are large. Against films' etch rates it's 27 kJ/mol (30%) off for Si, Ge and their compounds, and 44 (54%) too low for metals' oxides. It orders only 24 of 35 clear pairs of films rightly, and wrongly makes nitride faster than silica in dilute HF, and Ge slower than Si in H₂O₂."], "members": [{"member": "GeH₃–SiH₃", "note": "Direct.", "ωB97M-V": 162.4, "PBE0-D3(BJ)": 163.5, "r²SCAN-D4": 164.2, "LC-ωPBE-D3(BJ)": 180.2, "CCSD(T)": 181.6, "ωB97M-V in C-PCM": 159.3}, {"member": "GeH₂F–SiH₃", "note": "Direct.", "ωB97M-V": 144.5, "PBE0-D3(BJ)": 148.7, "r²SCAN-D4": 143.6, "LC-ωPBE-D3(BJ)": 164.5, "CCSD(T)": 159.5, "ωB97M-V in C-PCM": 134.1}, {"member": "GeHF₂–SiH₃", "note": "Associative. Its record lists a doubt.", "ωB97M-V": 145.8, "PBE0-D3(BJ)": 148.8, "r²SCAN-D4": 136.2, "LC-ωPBE-D3(BJ)": 165.5, "CCSD(T)": 168.2, "ωB97M-V in C-PCM": 139.0}, {"member": "GeF₃–SiH₃", "note": "Associative.", "ωB97M-V": 160.0, "PBE0-D3(BJ)": 150.0, "r²SCAN-D4": 135.0, "LC-ωPBE-D3(BJ)": 163.4, "CCSD(T)": 177.2, "ωB97M-V in C-PCM": 156.8}], "agreement": {"margin": 4.0, "all methods": {"on_each_member's_sign": {"agree": 4, "disagree": 0}, "on_each_pair's_order": {"agree": 2, "disagree": 2, "too_close_to_tell": 2}}, "PBE0-D3(BJ) against ωB97M-V": {"on_each_member's_sign": {"agree": 4, "disagree": 0}, "on_each_pair's_order": {"agree": 2, "disagree": 0, "too_close_to_tell": 4}, "mean_difference": -0.425, "mean_absolute_difference_as_percent_of_the_mean_size": 3.0, "mean_absolute_difference_in_changes_between_members_as_percent_of_their_mean_size": 65.5}, "r²SCAN-D4 against ωB97M-V": {"on_each_member's_sign": {"agree": 4, "disagree": 0}, "on_each_pair's_order": {"agree": 2, "disagree": 1, "too_close_to_tell": 3}, "mean_difference": -8.43, "mean_absolute_difference_as_percent_of_the_mean_size": 6.1, "mean_absolute_difference_in_changes_between_members_as_percent_of_their_mean_size": 131.2}, "LC-ωPBE-D3(BJ) against ωB97M-V": {"on_each_member's_sign": {"agree": 4, "disagree": 0}, "on_each_pair's_order": {"agree": 2, "disagree": 0, "too_close_to_tell": 4}, "mean_difference": 15.2, "mean_absolute_difference_as_percent_of_the_mean_size": 9.9, "mean_absolute_difference_in_changes_between_members_as_percent_of_their_mean_size": 76.1}, "CCSD(T) against ωB97M-V": {"on_each_member's_sign": {"agree": 4, "disagree": 0}, "on_each_pair's_order": {"agree": 4, "disagree": 0, "too_close_to_tell": 2}, "mean_difference": 18.4, "mean_absolute_difference_as_percent_of_the_mean_size": 12.0, "mean_absolute_difference_in_changes_between_members_as_percent_of_their_mean_size": 35.6}, "ωB97M-V in C-PCM against ωB97M-V": {"on_each_member's_sign": {"agree": 4, "disagree": 0}, "on_each_pair's_order": {"agree": 4, "disagree": 0, "too_close_to_tell": 2}, "mean_difference": -5.88, "mean_absolute_difference_as_percent_of_the_mean_size": 3.8, "mean_absolute_difference_in_changes_between_members_as_percent_of_their_mean_size": 37.6}}}, {"quantity": "the path's highest free energy above the separate reactants at 25 °C, in kJ/mol", "methods_and_checks": ["Each cluster is a free molecule, whose name gives the bond that breaks after a dash, or as atoms 1 and 2 of its SMILES, and one step's rate isn't a film's etch rate. The functionals' values are def2-TZVPD single points by PySCF 2.15.1, in SMD water unless another continuum is named, on B3LYP-D4's structures, which a learned potential proposed, and with B3LYP-D4's vibrations. Any CCSD(T) is Psi4 1.11's DLPNO, with MP2's correction to the basis limit and ωB97M-V's solvation. The separate reactants are the cluster alone, and the etchant with its waters, each at 1 mol/L but for water, which is pure. Every method's barrier is along the path whose top is the lowest found by ωB97M-V, though it may start from a minimum beside that path, and every method's highest free energy is on that same path, which needn't be the lowest by the other methods. These calculations missed their check against measurements. ωB97M-V's barriers are 13 kJ/mol (17%) off on average for molecules in water, and order 49 of 53 clearly different pairs rightly, but its differences are about as far off as the measured ones are large. Against films' etch rates it's 27 kJ/mol (30%) off for Si, Ge and their compounds, and 44 (54%) too low for metals' oxides. It orders only 24 of 35 clear pairs of films rightly, and wrongly makes nitride faster than silica in dilute HF, and Ge slower than Si in H₂O₂."], "members": [{"member": "GeH₃–SiH₃", "ωB97M-V": 162.4, "PBE0-D3(BJ)": 163.5, "r²SCAN-D4": 164.2, "LC-ωPBE-D3(BJ)": 180.2, "CCSD(T)": 181.6, "ωB97M-V in C-PCM": 159.3}, {"member": "GeH₂F–SiH₃", "ωB97M-V": 144.5, "PBE0-D3(BJ)": 148.7, "r²SCAN-D4": 143.6, "LC-ωPBE-D3(BJ)": 164.5, "CCSD(T)": 159.5, "ωB97M-V in C-PCM": 134.1}, {"member": "GeHF₂–SiH₃", "ωB97M-V": 145.8, "PBE0-D3(BJ)": 148.8, "r²SCAN-D4": 136.2, "LC-ωPBE-D3(BJ)": 165.5, "CCSD(T)": 168.2, "ωB97M-V in C-PCM": 133.7}, {"member": "GeF₃–SiH₃", "ωB97M-V": 144.2, "PBE0-D3(BJ)": 139.5, "r²SCAN-D4": 113.4, "LC-ωPBE-D3(BJ)": 156.2, "CCSD(T)": 172.9, "ωB97M-V in C-PCM": 133.3}], "agreement": {"margin": 4.0, "all methods": {"on_each_member's_sign": {"agree": 4, "disagree": 0}, "on_each_pair's_order": {"agree": 3, "disagree": 3}}, "PBE0-D3(BJ) against ωB97M-V": {"on_each_member's_sign": {"agree": 4, "disagree": 0}, "on_each_pair's_order": {"agree": 3, "disagree": 0, "too_close_to_tell": 3}, "mean_difference": 0.9, "mean_absolute_difference_as_percent_of_the_mean_size": 2.2, "mean_absolute_difference_in_changes_between_members_as_percent_of_their_mean_size": 51.2}, "r²SCAN-D4 against ωB97M-V": {"on_each_member's_sign": {"agree": 4, "disagree": 0}, "on_each_pair's_order": {"agree": 3, "disagree": 0, "too_close_to_tell": 3}, "mean_difference": -9.88, "mean_absolute_difference_as_percent_of_the_mean_size": 7.2, "mean_absolute_difference_in_changes_between_members_as_percent_of_their_mean_size": 190.5}, "LC-ωPBE-D3(BJ) against ωB97M-V": {"on_each_member's_sign": {"agree": 4, "disagree": 0}, "on_each_pair's_order": {"agree": 3, "disagree": 0, "too_close_to_tell": 3}, "mean_difference": 17.4, "mean_absolute_difference_as_percent_of_the_mean_size": 11.6, "mean_absolute_difference_in_changes_between_members_as_percent_of_their_mean_size": 46.3}, "CCSD(T) against ωB97M-V": {"on_each_member's_sign": {"agree": 4, "disagree": 0}, "on_each_pair's_order": {"agree": 3, "disagree": 0, "too_close_to_tell": 3}, "mean_difference": 21.3, "mean_absolute_difference_as_percent_of_the_mean_size": 14.3, "mean_absolute_difference_in_changes_between_members_as_percent_of_their_mean_size": 79.2}, "ωB97M-V in C-PCM against ωB97M-V": {"on_each_member's_sign": {"agree": 4, "disagree": 0}, "on_each_pair's_order": {"agree": 3, "disagree": 0, "too_close_to_tell": 3}, "mean_difference": -9.12, "mean_absolute_difference_as_percent_of_the_mean_size": 6.1, "mean_absolute_difference_in_changes_between_members_as_percent_of_their_mean_size": 49.2}}}]}